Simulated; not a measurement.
{"film": "amorphous In–Zn oxide (In:Zn = 1:3)", "defect": "a doubly ionised oxygen vacancy", "series": "Oxygen vacancies in whole cells of amorphous In–Ga–Zn oxides, from film to film", "method": "Plane-wave PAW DFT in our DFT code, at the one k-point (¼, ¼, ¼) and at the film's own fixed lattice. r²SCAN found the structures, with the middle of a smooth cutoff at 330 eV in the searches and then at 540 eV. HSE06, DD-PBE0 and HISS are single points at those structures, at 510 eV. DD-PBE0 has 1/ε∞ = 0.252 of exact exchange, by the film's calculated ε∞, and HISS is a double range-separated hybrid. An even number of electrons was relaxed without spin, and then tested for a lower magnetic state in r²SCAN, but not in the hybrids. \"HSE06, relaxed\" has each structure converged again in HSE06. The search alone was at the k-point (½, ½, ½). A site is named by the metals about its O in the perfect film. A vacancy's site is the O's place that is left over when all O are matched to those by the least movement. The vacancy was relaxed at every O, and again with each near O halfway into it. Further starts came from a learned potential, which relaxed nine hard shakes at every O, and annealed the 16 lowest sites for 16 ps at up to 900 K. The neutral vacancy was relaxed at every O and about the lowest ionised forms, with metals drawn together, but had no anneal of its own, which may raise the level. A neutral form counts only if it keeps its electrons, though one that gives them to the conduction band may lie lower. A minimum or a hop wasn't kept if its atoms that move over 0.5 Å (16 or more, for a neutral form) form a chain across the cell, and so join their own images. A glass can relax for good when it's disturbed. So at low or limiting minima the defect was undone and the film relaxed, and any gain of over 0.05 eV was added back there, and at each minimum that is nearer to that film than to the first. That test can miss a gain, so a low site may still owe some of its depth to one. It can also find a gain that a form hadn't taken, which puts that form too high. A vacancy's O was put back in its own place and in other holes, 24 of them for the lowest sites. Hops between those minima were then tried in rounds, the likeliest to carry the flow first, by nudged elastic bands, and each saddle was converged and relaxed down both sides. It gets the lesser of their gains, and lies no lower than either. A converged elastic band also joins its own ends, at its top, and a low one that failed to was run longer, with twice the images. A band can step over a narrow saddle or a gain, or pass through a minimum or a hop that spans the cell, and so may join its ends too low. A minimum's chain across the cell was counted from the first film. But once the search had ended, up to two refused minima of charge +2 were tested further, if they lay over 0.05 eV under the lowest and had no chain as counted from a film that had relaxed for good. Each was kept if it stayed that low after more tests for a gain, and also after allowing for its change against plain vacancies in a cell four times as large. A gain that those tests found was also added back at any kept minimum that is nearer to its film than to every earlier one. The long-range barrier is the top of the lowest way that was found from a site to its own periodic image, over the cell's lowest site, without the zero-point energy. The diffusivity D is that of one defect in equilibrium on the whole periodic network, as the mean of three axes. The search aims at the lowest way in any direction, so D is often that of one channel, which repeats from cell to cell. Rates are from harmonic transition-state theory with quantum modes and no thermal expansion, times Skodje and Truhlar's tunnelling factor for a parabolic barrier. A prefactor is one saddle's rate divided by exp(−barrier/kT), so it includes the zero-point energy, which the barrier leaves out. Every method's rate has r²SCAN's prefactor, in which any other mode within 15 cm⁻¹ of zero counts as 15. The modes are the whole cell's, at the search's settings. A site's share of the time includes its vibrations' free energy, and a rate from the lowest site counts only for that site's share. Only the sites and saddles that matter most were converged at 540 eV, and have their own hybrids and modes. The rest keep the search's energies, moved as those moved on average, though a hybrid can reorder them by a few tenths of an eV. A linear fit of ours, of the hybrids' energies to interatomic distances, then picked any further minima of charge +2 that a hybrid might put under the lowest, and up to three of those were converged too. One was passed over if it lay in another relaxed film, or if its own or a neighbour's undoing showed a gain in r²SCAN, or by that fit one of over half its depth in a hybrid. No value is the fit's. It also picked saddles to converge, where their assumed heights made a hybrid's way across seem too low or too high. A step's free energy is never taken as lower than that of either end. Where unconverged minima more than halved D in that way, the weightiest were converged too. A missed hop would make D too low, and a missed deeper site too high. A real film also has rarer and deeper sites than one cell, and other defects that trap, so fewer defects should move more slowly there. A formation energy has the Fermi level at the same method's conduction edge, with the atoms at rest, counts O from ½O₂ and H from ½H₂, and has Kumagai and Oba's correction for a charge's images, as the mean over the cell's converged structures at that charge. The level is the Fermi level at which the lowest forms that were found at the two charges tie, wherever they lie in the cell. It's counted from that edge, so one in the gap is negative. D is the vacancy's, as the net flow of O that it carries, and not a tracer's. D at the edge is for the Fermi level at the conduction edge, if the ionised vacancy freely becomes the cell's lowest neutral one, which is assumed not to move. That one's hops would raise it, and a lower neutral form would lower it. It leaves out the charge +1, and the change in vibrations between those two. In, Ga and Zn count as bonded to O within 2.65, 2.35 and 2.5 Å, and to H within 2.45, 2.2 and 2.25. A bond to O is broken or made if it passes that by 0.15 Å on both sides.", "film's_making": "The film is modelled by 7 cubic, periodic and stoichiometric cells of 153 atoms, with no surface and no hydrogen of their own. A learned potential cooled each from a melt, at 30 K/ps from 1,900 to 700 K, at no pressure. Most compositions were cooled more slowly, but those like this one then tend to crystallise. 3 more of this film's cells were dropped for beginning to crystallise. r²SCAN relaxed the cells to zero pressure, though a cube keeps a shear stress of about 1 GPa, and aged them: it put a vacancy (neutral, and +2) or a proton at each O, or a hydride beside each metal atom, relaxed, undid that and relaxed again, and kept any form that was over 0.04 eV lower with no O–O or metal–metal bond. A wider search can still find lower ones. A sputtered or ALD film isn't made so, and its structure may differ.", "known_errors": "An ionised vacancy's change fills much of so small a cell, so one cell's figures are rough. In six cells of different compositions, r²SCAN's search went on with more starts at every O, about 65% more hops and a longer anneal at 1,000 K. That found a lower way across in three, by 0.10 to 0.32 eV, and moved the barrier by 0.13 eV (root mean square; 9%) and D at 300 °C by 0.9 of a decade. In 12 cells the lowest site and the two weightiest saddles were converged again in a cell eight times as large, in r²SCAN at the lower cutoff and with no new search. The heights of 19 saddles moved by 0.27 eV (root mean square; 19% of the mean barrier), and by up to 0.8, while 5 didn't converge. None of those cells was of lowered density. A minimum that is nearer to several relaxed films than to the first takes the greatest of their gains, which may be too much. At the search's own sites every method takes r²SCAN's gain, which the lowest has in about a third of the cells. Some of a site's depth in a hybrid may be a gain of the film's that r²SCAN lacks. The remaining tests were of single hops in such films. At the full cutoff and with opposite finite differences, 12 hops' r²SCAN prefactors moved by 0.08 of a decade (root mean square; 20%), but the harmonic approximation itself wasn't tested. At the same structures, 31 r²SCAN barriers differed in VASP by 0.05 eV (root mean square; 6%). Against the RPA at the same structures, 36 barriers of defects with H were on average 12% lower in r²SCAN, and 7 to 8% in HSE06 and DD-PBE0, while HISS's scattered by 12%. For 24 of bare vacancies, the root mean square difference was 5% in HSE06 and DD-PBE0, 10% in r²SCAN and 14% in HISS.", "lab_check": "We found no measured barrier or rate that is known to be this defect's, so these values are unchecked. Models of films' anneals and transistors' drift that were built on like calculations have missed their tests against measurements.", "cell": {"name": "cell 5", "atoms": "In18 Zn54 O81", "side_Å": 12.4, "film's_density_g/cm³": 6.03, "defects_per_cm³": "5e+20"}, "search": "606 relaxations and 630 tried hops gave 479 minima and 292 saddles that were kept. Of those, 7 sites and 13 tops were converged at 540 eV and kept, which in r²SCAN at 300 °C have 98% of the defect's time and 92% of the resistance. The main ones are given.", "lowest_sites": [{"site": "O 138 (In3Zn)", "film's_change": {"furthest_move": "O by 1.32 Å", "move_over_0.5_Å": "6 O, 1 Zn and 2 In", "bonds_broken": "1 In–O and 3 Zn–O", "bonds_made": "4 In–O and 3 Zn–O"}, "over_the_lowest_eV": {"r²SCAN": 0.0, "HSE06": 0.13, "DD-PBE0": 0.12, "HISS": 0.45, "HSE06, relaxed": 0.1}, "share_of_the_defect's_time_in_r²SCAN": {"100 °C": "28%", "400 °C": "22%"}}, {"site": "O 138 (In3Zn)", "film's_change": {"furthest_move": "O by 1.29 Å", "move_over_0.5_Å": "7 O, 2 In and 2 Zn", "bonds_broken": "1 In–O and 5 Zn–O", "bonds_made": "4 In–O and 4 Zn–O"}, "over_the_lowest_eV": {"r²SCAN": 0.02, "HSE06": 0.19, "DD-PBE0": 0.19, "HISS": 0.61, "HSE06, relaxed": 0.18}, "share_of_the_defect's_time_in_r²SCAN": {"100 °C": "64%", "400 °C": "62%"}}, {"site": "O 134 (InZn3)", "film's_change": {"furthest_move": "O by 1.35 Å", "move_over_0.5_Å": "6 O and 5 Zn", "bonds_broken": "9 Zn–O", "bonds_made": "1 In–O and 7 Zn–O"}, "over_the_lowest_eV": {"r²SCAN": 0.13, "HSE06": 0.0, "DD-PBE0": 0.0, "HISS": 0.0, "HSE06, relaxed": 0.0}, "share_of_the_defect's_time_in_r²SCAN": {"100 °C": "0%", "400 °C": "0%"}}], "lowest_way_across_in_r²SCAN": {"steps": 14, "sites": "O 148 (In2Zn2), O 138 (In3Zn), O 85 (InZn3), O 128 (Zn4), O 114 (Zn4), O 121 (Zn5), O 94 (InZn3), O 107 (InZn3), O 149 (Zn4), O 148 (In2Zn2)"}, "limiting_steps": [{"step": "O moves into the vacancy", "top": "a saddle", "sites": ["Zn4", "In2Zn2"], "O_moves_Å": 1.36, "film's_change": {"furthest_move": "O by 1.53 Å", "move_over_0.5_Å": "4 O and 3 Zn", "bonds_broken": "1 In–O and 4 Zn–O", "bonds_made": "5 Zn–O"}, "moving_O's_metals": "Zn at 1.90 Å (4 O), Zn at 1.94 Å (5 O), In at 2.14 Å (6 O), Zn at 2.33 Å (5 O)", "atoms_within_3.5_Å_of_the_moving_O_xyz": "O 0.00 0.00 0.00; Zn -0.20 1.35 1.32; Zn -0.20 -0.42 -1.89; In -0.59 -1.72 1.14; Zn 2.19 -0.74 -0.28; Zn -2.63 0.51 -0.14; O -0.47 -0.25 2.65; O 1.66 0.37 -2.13; O -0.58 -2.47 -1.11; O 1.21 2.47 0.52; O 1.54 -2.29 0.86; Zn 2.06 1.86 -1.06; O -2.68 -1.40 0.50; O -2.20 -0.02 -2.16", "imaginary_wavenumber_cm⁻¹": 126, "over_the_lowest_site_eV": {"r²SCAN": 1.07, "HSE06": 1.32, "DD-PBE0": 1.33, "HISS": 1.9, "HSE06, relaxed": 1.31}, "prefactor_from_r²SCAN's_lowest_site_THz": {"100 °C": 96.0, "200 °C": 85.0, "300 °C": 80.0, "400 °C": 77.0}, "share_of_the_network's_resistance_in_r²SCAN": {"100 °C": "63%", "400 °C": "27%"}, "sets_the_barrier_in": ["r²SCAN"]}, {"step": "O moves into the vacancy", "top": "a saddle", "sites": ["In2Zn2", "Zn4"], "O_moves_Å": 1.43, "film's_change": {"furthest_move": "O by 1.53 Å", "move_over_0.5_Å": "4 O and 2 Zn", "bonds_broken": "6 Zn–O", "bonds_made": "1 In–O and 2 Zn–O"}, "moving_O's_metals": "Zn at 1.90 Å (4 O), Zn at 1.95 Å (5 O), In at 2.15 Å (6 O), Zn at 2.37 Å (5 O)", "atoms_within_3.5_Å_of_the_moving_O_xyz": "O 0.00 0.00 0.00; Zn -0.18 1.32 1.35; Zn -0.18 -0.44 -1.89; In -0.59 -1.74 1.11; Zn 2.22 -0.77 -0.28; Zn -2.62 0.50 -0.11; O -0.48 -0.30 2.63; O 1.67 0.37 -2.11; O -0.58 -2.48 -1.14; O 1.26 2.45 0.61; Zn 2.01 1.83 -1.00; O 1.55 -2.32 0.84; O -2.67 -1.40 0.47; O -2.18 -0.09 -2.18", "imaginary_wavenumber_cm⁻¹": 136, "over_the_lowest_site_eV": {"r²SCAN": 1.14, "HSE06": 1.31, "DD-PBE0": 1.33, "HISS": 1.88, "HSE06, relaxed": 1.31}, "prefactor_from_r²SCAN's_lowest_site_THz": {"100 °C": 400.0, "200 °C": 340.0, "300 °C": 320.0, "400 °C": 300.0}, "share_of_the_network's_resistance_in_r²SCAN": {"100 °C": "26%", "400 °C": "37%"}}, {"step": "O moves into the vacancy", "top": "a saddle", "sites": ["Zn4", "In2Zn2"], "O_moves_Å": 1.35, "film's_change": {"furthest_move": "O by 1.51 Å", "move_over_0.5_Å": "4 O and 3 Zn", "bonds_broken": "1 In–O and 3 Zn–O", "bonds_made": "5 Zn–O"}, "moving_O's_metals": "Zn at 1.91 Å (4 O), Zn at 1.93 Å (4 O), In at 2.18 Å (6 O), Zn at 2.32 Å (5 O)", "atoms_within_3.5_Å_of_the_moving_O_xyz": "O 0.00 0.00 0.00; Zn -0.08 -0.51 -1.84; Zn -0.25 1.35 1.36; In -0.65 -1.70 1.19; Zn 2.20 -0.72 -0.07; O -0.48 -0.21 2.68; O -0.67 -2.46 -1.02; O 1.63 0.46 -2.18; O 1.16 2.47 0.57; Zn -2.76 0.54 -0.06; O 1.48 -2.28 0.96; Zn 1.99 1.87 -1.01; O -2.72 -1.36 0.57", "imaginary_wavenumber_cm⁻¹": 117, "over_the_lowest_site_eV": {"r²SCAN": 1.12, "HSE06": 1.4, "DD-PBE0": 1.4, "HISS": 1.94, "HSE06, relaxed": 1.39}, "prefactor_from_r²SCAN's_lowest_site_THz": {"100 °C": 74.0, "200 °C": 67.0, "300 °C": 64.0, "400 °C": 63.0}, "share_of_the_network's_resistance_in_r²SCAN": {"100 °C": "9%", "400 °C": "11%"}}, {"step": "one O shifts, by under 1.5 Å", "top": "a saddle", "sites": ["In2Zn2"], "O_moves_Å": 0.62, "film's_change": {"furthest_move": "O by 0.62 Å", "move_over_0.5_Å": "1 O", "bonds_broken": "1 Zn–O", "bonds_made": "1 Zn–O"}, "moving_O's_metals": "Zn at 1.99 Å (4 O), Zn at 2.04 Å (4 O), In at 2.18 Å (5 O), Zn at 2.43 Å (5 O), Zn at 2.49 Å (5 O)", "atoms_within_3.5_Å_of_the_moving_O_xyz": "O 0.00 0.00 0.00; Zn 0.26 -0.61 -1.88; Zn -1.63 0.85 0.89; In 2.13 -0.04 0.43; Zn 0.55 -2.32 0.42; Zn 0.21 2.39 -0.65; O 2.18 -0.47 -1.74; O 1.45 -1.31 2.07; O 2.11 1.94 -0.24; O -0.81 2.67 1.05; O -0.29 -2.63 -1.40; O -2.08 -0.75 2.02; Zn -0.29 -0.83 3.00; O -1.37 -0.47 -2.84; O -3.05 1.05 -0.59; O 0.60 1.93 -2.76", "imaginary_wavenumber_cm⁻¹": 98, "over_the_lowest_site_eV": {"r²SCAN": 1.18, "HSE06": 1.23, "DD-PBE0": 1.24, "HISS": 1.58, "HSE06, relaxed": 1.21}, "prefactor_from_r²SCAN's_lowest_site_THz": {"100 °C": 8.5, "200 °C": 9.6, "300 °C": 10.0, "400 °C": 11.0}, "share_of_the_network's_resistance_in_r²SCAN": {"100 °C": "0%", "400 °C": "0%"}, "sets_the_barrier_in": ["HSE06", "DD-PBE0", "HISS", "HSE06, relaxed"]}], "long-range_barrier_eV": {"r²SCAN": 1.07, "HSE06": 1.23, "DD-PBE0": 1.24, "HISS": 1.58, "HSE06, relaxed": 1.21}, "its_range_across_methods": {"eV": 0.51, "percent_of_their_mean": 41}, "that_barrier_plus_the_lowest_site's_formation_energy_eV": {"r²SCAN": 2.83, "HSE06": 3.19, "DD-PBE0": 3.83, "HISS": 4.28, "HSE06, relaxed": 3.21}, "plainly_relaxed_vacancies_over_the_lowest_site_in_r²SCAN_eV": {"least": 0.15, "median": 1.31}, "level_(+2/0)_between_the_lowest_forms,_from_the_conduction_edge_eV": {"r²SCAN": 0.3, "HSE06": 0.07, "DD-PBE0": -0.24, "HISS": -0.11, "HSE06, relaxed": 0.06}, "diffusivity": {"100 °C": {"log10_of_D_in_cm²/s": {"HSE06": -16.0, "DD-PBE0": -16.2, "HISS": -20.4, "HSE06, relaxed": -16.2}, "range_in_decades": 5.3, "log10_of_D_at_the_edge": {"HSE06": -16.0, "DD-PBE0": -21.5, "HISS": -23.3, "HSE06, relaxed": -16.2}}, "200 °C": {"log10_of_D_in_cm²/s": {"r²SCAN": -12.1, "HSE06": -12.7, "DD-PBE0": -12.9, "HISS": -16.0, "HSE06, relaxed": -12.9}, "range_in_decades": 4.0, "log10_of_D_at_the_edge": {"r²SCAN": -12.1, "HSE06": -12.7, "DD-PBE0": -16.6, "HISS": -18.4, "HSE06, relaxed": -12.9}}, "300 °C": {"log10_of_D_in_cm²/s": {"r²SCAN": -10.1, "HISS": -13.2}, "range_in_decades": 3.1, "log10_of_D_at_the_edge": {"r²SCAN": -10.1}}, "400 °C": {"log10_of_D_in_cm²/s": {"r²SCAN": -8.7, "HSE06": -9.1, "DD-PBE0": -9.2, "HISS": -11.2, "HSE06, relaxed": -9.2}, "range_in_decades": 2.5, "log10_of_D_at_the_edge": {"r²SCAN": -8.7, "HSE06": -9.1, "DD-PBE0": -11.1, "HISS": -12.7, "HSE06, relaxed": -9.2}}}, "Arrhenius_fit_of_D": {"activation_energy_eV": {"r²SCAN": 1.06, "HSE06": 1.15, "DD-PBE0": 1.16, "HISS": 1.53, "HSE06, relaxed": 1.16}, "log10_of_D0_in_cm²/s": {"r²SCAN": -0.7, "HSE06": -0.5, "DD-PBE0": -0.5, "HISS": 0.3, "HSE06, relaxed": -0.5}}, "notes": ["The defect was undone at 30 minima of charge +2, and the film gained under 0.05 eV at each."], "run_times": ["rough r²SCAN relaxations of a search, in our DFT code, 138 runs (153 atoms): 41 to 746 s each on 4 vCPUs (AMD EPYC, Intel Xeon).", "rough r²SCAN searches for saddles, from guesses or nudged elastic bands, with their descents, in our DFT code, 270 runs (152 atoms): 70 to 3,893 s each on 4 vCPUs (AMD EPYC, Intel Xeon).", "rough r²SCAN nudged elastic bands with twice the images, and their saddles and descents, in our DFT code, 2 runs (152 atoms): 1,226 to 1,264 s each on 8 vCPUs (AMD EPYC).", "r²SCAN relaxation and single point, in our DFT code, 8 runs (152 atoms): 143 to 454 s each on 8 vCPUs (AMD EPYC, Intel Xeon).", "single points in HSE06, DD-PBE0, HISS, with the search for lower states, in our DFT code, 10 runs (152 atoms): 1,562 to 2,805 s each on 16 vCPUs (Intel Xeon).", "HSE06 relaxation and single point, in our DFT code, 5 runs (152 atoms): 563 to 1,168 s each on 16 vCPUs (AMD EPYC, Intel Xeon).", "the whole cell's rough r²SCAN force constants, by finite differences, in our DFT code, 19 runs (152 atoms): 105 to 240 s each on one H100.", "single points in HSE06, DD-PBE0, HISS, with the search for lower states, in our DFT code, 10 runs (152 atoms): 35 to 61 s each on one H100.", "HSE06 relaxation and single point, in our DFT code, 3 runs (152 atoms): 21 to 36 s each on one H100.", "r²SCAN saddle search and single point, in our DFT code, 12 runs (152 atoms): 166 to 498 s each on 8 vCPUs (AMD EPYC, Intel Xeon).", "HSE06 saddle search and single point, in our DFT code, 5 runs (152 atoms): 859 to 1,534 s each on 16 vCPUs (Intel Xeon).", "HSE06 saddle search and single point, in our DFT code, 7 runs (152 atoms): 23 to 36 s each on one H100.", "the molecule O₂ in each method, in our DFT code (2 atoms): 72 s on one H200."]}